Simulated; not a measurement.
{"property": "binding of a point defect to a dislocation", "host": "W", "host_structure": "bcc", "dislocation": "⟨100⟩ edge dislocation", "burgers_vector": "⟨100⟩, 3.15 Å long", "line": "⟨011⟩", "glide_plane": "{011}", "defect": "Sn in place of W", "series": ["Substitutes for W, and its vacancy, at the ⟨100⟩ edge dislocation in W, by defect", "Sn in place of W at the dislocations of W, by dislocation", "Substitutional Sn at the ⟨100⟩ edge dislocation in bcc elements, by host"], "definition": "The defect's energy in the perfect crystal less that at its best place found at the core, each over the same cell without it, so that a positive value means attraction. The defect is defined by the atoms added and removed, and may take any shape.", "cell": "A periodic cell of 588 atoms, 8.9 Å long along the line, has two straight dislocations of opposite sign. Each lies 20 Å from the nearest other, and the cell was strained to cancel its mean normal stresses across the line, which leaves shear stresses of up to 0.7 GPa. One dislocation takes the defect.", "method": "Plane-wave PAW DFT in our DFT code, at 0 K, with no vibrations or spin–orbit coupling. Every run has a cutoff of 330 eV (the middle of its fade, and below the program's default for many elements), with our DFT code's larger frozen core for W, and Gaussian smearing of 0.25 eV. PBEsol relaxed the structures, at its own lattice. The values in r²SCAN and RPBE are single points on those, scaled to each one's own volume. Each supercell's energy follows our DFT code's search for lower electronic states, magnetic ones included. The reference is a perfect supercell of 252 atoms with the same length along the line. Forces are under 0.02 eV/Å, with the atoms over 11 Å across the line from the defect held, on a 1×1×2 k-mesh that is shifted by a quarter step. Half-shifted meshes of 2×2×7 and 3×3×7 in the two cells, run from the same moments with no new search, change PBEsol's binding by -0.05 eV, which is added to each method's value. They also decide between places within 0.08 eV.", "search": "At the core the learned potential PET-MAD made 47 relaxations, from unlike sites and from random leaps. DFT relaxed 4 structures: the lowest of those and some sites picked for their strain or bonding. The perfect crystal was searched likewise, with 1 in DFT.", "known_errors": "This kind of calculation narrowly missed its check against measurements. r²SCAN gave 9 of 13 bindings within a factor of 1.5 (median error 18%), while H in Al, N in Fe, O in Ta and Ag in Al were 36 to 70% too weak. Differences between like cases had 13 of 16 signs right, but a median error of 53%, where 50% was allowed. That covers only the hosts Al, Fe, Ni, Cu, Ag, Ta and W. In a test with embedded-atom potentials, this cell bound a vacancy 3% more strongly in W and 0% more strongly in Fe than a cell over twice as wide. In 5 DFT repeats, a line at least half as long again changed the binding by 0.015 eV (3%) on average. In 11 random cases, a search twice as wide and from another seed changed none by over 0.03 eV (3%). On nine bindings in Al, Cu, Mo and W, eight of them in smaller cells, r²SCAN in VASP differed by 0.012 eV (2%) on average, and by at most 0.035 eV (9%). On 27 in Al, Nb and Ta it differed by 0.029 eV (4%) on average, and most for Fe, whose moments differed too: by 0.12 eV (14%) in Ta, and by 0.23 eV in Nb, where our DFT code found no binding. In 58 tests of r²SCAN, PBEsol and RPBE on small cells, these settings gave forces within 0.5% of those at 600 eV with the default cores.", "binding_energy_eV": {"PBEsol": 1.8, "r²SCAN": 1.76, "RPBE": 1.76}, "agreement": "All find attraction. They span 0.04 eV, or 2% of their mean size.", "by_place": {"about": "PBEsol's binding at each unlike place that it relaxed, on the relaxations' mesh, plus the finer meshes' change of the best place's binding. So the other rows can be 0.1 eV off.", "columns": ["x from the core's middle (Å)", "y", "the clean site's volume (% over the crystal's)", "nearest atoms", "binding (eV)"], "rows": [[0.8, 1.2, 24.5, "9 W at 2.65–3.25 Å", 1.8], [0.8, -1.1, -5.7, "11 W at 2.66–3.31 Å", 0.88], [16.0, -0.6, -0.1, "14 W at 2.78–3.17 Å", -0.03, "between the dislocations"]]}, "structures_in_PBEsol": {"about": "Of the main states. Atoms are given in Å from the guest, with z along the line, and at the core y normal to {011}. The crystal's nearest neighbours are 2.73 Å apart. A Löwdin charge depends on its basis, and suits only a comparison of the two places.", "clean_core": {"atoms_unlike_the_crystal's_by_common_neighbour_analysis_in_4.46_ang_of_line": {"other": 10}}, "at_the_core": {"ang_from_the_core's_middle": 1.5, "side": "away from the extra half-plane (stretched)", "clean_site's_Voronoi_volume_percent_over_the_crystal's": 24.5, "nearest_atoms": "9 W at 2.65–3.25 Å", "ang_off_its_site": 0.71, "host_atoms_that_moved_over_0.3_bonds": 0, "Lowdin_charge_e": -0.35, "moment_added_to_the_cell_muB": 0.0, "atoms": ["Sn 0.00 0.00 0.00", "W 0.04 -2.65 0.00", "W -1.91 2.05 0.00", "W 2.00 2.01 0.00", "W 0.06 1.91 -2.24", "W 0.06 1.91 2.25", "W -2.28 -0.03 -2.27", "W -2.28 -0.03 2.27", "W 2.36 -0.09 -2.23", "W 2.36 -0.09 2.23", "W -1.39 -2.49 -2.22", "W -1.39 -2.49 2.23", "W -2.79 -2.32 0.00", "W 1.40 -2.49 -2.25", "W 1.40 -2.49 2.25", "W 2.85 -2.37 0.00", "W -3.91 0.03 0.00", "W 3.99 -0.03 0.00"]}, "in_the_perfect_crystal": {"nearest_atoms": "14 W at 2.79–3.15 Å", "ang_off_its_site": 0.0, "host_atoms_that_moved_over_0.3_bonds": 0, "Lowdin_charge_e": -0.3, "moment_added_to_the_cell_muB": 0.0, "atoms": ["Sn 0.00 0.00 0.00", "W 1.62 0.00 -2.28", "W -1.61 0.00 2.28", "W -1.61 0.00 -2.28", "W 1.61 0.00 2.28", "W -1.61 -2.28 0.00", "W 1.61 2.28 0.00", "W -1.62 2.28 0.00", "W 1.62 -2.28 0.00", "W 0.00 2.23 -2.22", "W 0.00 -2.23 2.22", "W 0.00 -2.23 -2.22", "W 0.00 2.23 2.22", "W -3.15 0.00 0.00", "W 3.15 0.00 0.00"]}}, "run_times": ["PBEsol relaxation of the host alone in the dipole's cell, with a search for lower electronic states, in our DFT code (588 atoms): 131 s on one H200.", "a search of a defect's sites and shapes, with the learned potential PET-MAD, 2 runs (252 to 588 atoms): 96 to 231 s each on 16 vCPUs (AMD EPYC).", "PBEsol relaxation of the defect in the dipole's cell, with a search for lower electronic states, in our DFT code, 4 runs (588 atoms): 109 to 127 s each on one H100.", "PBEsol single point of the host alone in the dipole's cell, on a finer mesh, in our DFT code (588 atoms): 66 s on one H200.", "PBEsol single point of the defect in the dipole's cell, on a finer mesh, in our DFT code (588 atoms): 69 s on one H100.", "r²SCAN single point of the defect in the dipole's cell, with a search for lower electronic states, in our DFT code (588 atoms): 182 s on one H100.", "r²SCAN single point of the host alone in the dipole's cell, with a search for lower electronic states, in our DFT code (588 atoms): 182 s on one H200.", "RPBE single point of the defect in the dipole's cell, with a search for lower electronic states, in our DFT code (588 atoms): 98 s on one H100.", "RPBE single point of the host alone in the dipole's cell, with a search for lower electronic states, in our DFT code (588 atoms): 100 s on one H200.", "PBEsol relaxation of the host alone in the perfect supercell, with a search for lower electronic states, in our DFT code (252 atoms): 553 s on 16 vCPUs (AMD EPYC).", "PBEsol relaxation of the defect in the perfect supercell, with a search for lower electronic states, in our DFT code (252 atoms): 26 s on one H100.", "PBEsol single point of the host alone in the perfect supercell, on a finer mesh, in our DFT code (252 atoms): 38 s on one H200.", "PBEsol single point of the defect in the perfect supercell, on a finer mesh, in our DFT code (252 atoms): 29 s on one H100.", "r²SCAN single point of the defect in the perfect supercell, with a search for lower electronic states, in our DFT code (252 atoms): 36 s on one H100.", "r²SCAN single point of the host alone in the perfect supercell, with a search for lower electronic states, in our DFT code (252 atoms): 1,137 s on 16 vCPUs (AMD EPYC).", "RPBE single point of the defect in the perfect supercell, with a search for lower electronic states, in our DFT code (252 atoms): 22 s on one H100.", "RPBE single point of the host alone in the perfect supercell, with a search for lower electronic states, in our DFT code (252 atoms): 642 s on 16 vCPUs (AMD EPYC)."]}